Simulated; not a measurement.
{"material": "SiO₂ on Si(110), abrupt model", "what": "A dielectric film's permittivity, and the inverse capacitance of its ideal interface, calculated in r²SCAN+rVV10", "check_against_measurements": "Neither the interface capacitance nor the permittivity was checked against measurements on such a channel. On six capacitors the same method's interface capacitance failed its check, doing worse than guessing. So it is only this model interface's, and shouldn't be taken for a real device's.", "starting_cell": "The slab has 30 Å of Si(110), at r²SCAN's lattice constant (a = 5.444 Å), under 16 Å of SiO₂. The oxide is one small network of SiO₄ tetrahedra, of about 2.2 g/cm³ on average, which stands in for the glass but repeats with the cell. The middle of its widest cage is about 2.9 Å from the nearest atom. No bond dangles, and hydrogen closes both outer faces. The cell has six Si atoms that bond both to O and to the semiconductor. They lie in one plane, and each has one O neighbour. It is from 176 networks that were annealed by switching bonds under a model of springs. Of the denser ones with this bonding, the learned potential PET-MAD picked and annealed four of low energy, and r²SCAN's energies chose among those. A real interface has many local structures, and this is only one. It was relaxed in r²SCAN with its top free. Two dozen coolings of 3 ps with PET-MAD, which began at 700 to 1900 K, all returned to it. Those r²SCAN runs were in the DFT code. The runs that made it aren't among those below.", "relaxation": "r²SCAN+rVV10 in the DFT code relaxed that cell again, to 0.01 eV/Å, on r²SCAN's lattice, at which it leaves the channel in slight tension (about 0.6% in Ge), with no spin and with only its lowest 3 Å held. No atom moved more than 0.40 Å. It wasn't searched for unstable modes.", "warnings": ["The channel is only about 2 to 3 nm thick, so it is a quantum well and not a wafer's inversion layer. The inverse capacitance includes the carriers' depth in it, and so depends on its thickness, on their sign and density, and on whether the interface holds them. In many such cells they spread through the whole well.", "The k-mesh is too coarse to resolve the subbands away from Γ, or any other valleys, and there is no spin–orbit coupling. Neither effect was tested.", "So small a cell of a glass gives only rough values."], "definitions": "The permittivity is along the film's normal. For a film of thickness t, 1/C per area is t/(ε ε₀) plus this one interface's inverse capacitance, and a capacitor's other interface adds its own. t counts from an arbitrary plane between the two sides, at the height 37.13 Å in the structure below, and each Å by which that plane is moved into the film adds 11.29/ε m²/F. A negative value only means that the film acts thinner than t. The added oxide thickness is the same quantity in Å of SiO₂. The channel's quantum capacitance is left out, and is a further term in series, which can be far larger.", "with_relaxed_ions": {"method": "r²SCAN+rVV10, on 4×3 k-points with 0.026 eV of Fermi–Dirac smearing. A charged sheet over the film draws in 3×10¹² holes per cm², and the values come from a straight line through the potential's change in the film. The ions relax in its field, at 0 K, with the film free along its normal and in shear but clamped in its plane. Constant forces cancel those that the first relaxation left.", "program": "The DFT code (PAW, 500 eV)", "known_error": "The inverse capacitance depends on the model by several m²/F. Two of CaF₂ on Si(111), with 20 and 30 Å of Si, differ by 3.2. Four of SiO₂ on Si(001), with different bonding, were nearly 5 apart in a trial, which missed our bar of 2.9. The permittivity's error is unknown here. In thicker, unstrained crystalline films on metals it was a median of 4% from measurements, but four of five above 30 were 18 to 110% too high.", "warnings": ["Some of these results are doubtful; see the notes after them."], "why_null": "The film is too thin or uneven for one permittivity, which varies by 10% in its middle. The inverse capacitance's own estimated error is 2.6 m²/F.", "errors_from_the_lines_bend_and_any_leak_alone": {"permittivity": 0.4, "inverse_capacitance_m2_per_F": 3.0}, "static_permittivity": null, "inverse_interface_capacitance_m2_per_F": null, "added_oxide_thickness_A": null, "notes_on_the_results": {"warnings": ["The gate stack's results may be inaccurate because the permittivity varies by 9.8% near the middle of the film. Use a thicker film of one material."]}}, "with_frozen_ions": {"method": "r²SCAN+rVV10, on 4×3 k-points with 0.026 eV of Fermi–Dirac smearing. A charged sheet over the film draws in 3×10¹² holes per cm², and the values come from a straight line through the potential's change in the film. The ions are frozen.", "program": "The DFT code (PAW, 500 eV)", "known_error": "The inverse capacitance depends on the model by several m²/F. Two of CaF₂ on Si(111), with 20 and 30 Å of Si, differ by 3.2. Four of SiO₂ on Si(001), with different bonding, were nearly 5 apart in a trial, which missed our bar of 2.9. The permittivity's error is unknown here. In thicker, unstrained crystalline films on metals it was 5% too high on average.", "warnings": ["Some of these results are doubtful; see the notes after them."], "why_null": "The film is too thin or uneven for one permittivity, which varies by 6% in its middle. The inverse capacitance's own estimated error is 2.7 m²/F.", "errors_from_the_lines_bend_and_any_leak_alone": {"permittivity": 0.1, "inverse_capacitance_m2_per_F": 3.0}, "electronic_permittivity": null, "inverse_interface_capacitance_m2_per_F": null, "added_oxide_thickness_A": null, "notes_on_the_results": {"warnings": ["The gate stack's results may be inaccurate because the permittivity varies by 5.6% near the middle of the film. Use a thicker film of one material."]}}, "structure": {"about": "As relaxed above.", "cell_in_the_plane_A": [[6.668, 0.0], [0.0, 9.43]], "symbols": "Si Si Si Si Si Si Si Si Si Si Si Si Si Si Si Si Si Si Si Si Si Si Si Si Si Si Si Si Si Si Si Si Si Si Si Si Si Si Si Si Si Si Si Si Si Si Si Si Si Si Si Si Si Si Si Si Si Si Si Si Si Si Si Si Si Si Si Si Si Si Si Si Si Si Si Si Si Si Si Si Si Si Si Si Si Si Si Si Si Si Si Si Si Si Si Si H H H H H H Si Si Si Si Si Si Si Si Si Si Si Si Si Si Si Si Si Si Si Si Si Si H H H H O O O O O O O O O O O O O O O O O O O O O O O O O O O O O O O O O O O O O O O O O O O O O", "positions_A": "4.58 6.27 36.57; 4.24 8.57 36.41; 6.44 0.03 36.50; 2.26 3.13 36.60; 2.35 5.54 36.55; 6.68 2.37 36.49; 3.32 2.41 34.59; 5.60 3.11 34.54; 3.22 0.04 34.52; 1.19 6.27 34.59; 5.66 5.46 34.65; 0.99 8.65 34.58; 2.23 3.16 32.65; 4.49 6.29 32.74; 4.40 8.65 32.65; 2.27 5.51 32.66; 6.62 -0.01 32.63; 0.02 2.34 32.62; 5.58 5.51 30.78; 5.56 3.15 30.73; 1.09 8.64 30.72; 1.13 6.29 30.74; 3.31 0.00 30.72; 3.34 2.36 30.74; 4.46 6.29 28.85; 4.44 8.64 28.81; 6.65 0.00 28.81; 2.23 3.14 28.82; 2.24 5.50 28.82; 6.67 2.36 28.81; 3.34 2.36 26.90; 5.56 3.15 26.89; 3.33 0.00 26.89; 1.12 6.29 26.90; 5.56 5.50 26.92; 1.11 8.64 26.90; 2.22 3.14 24.98; 4.45 6.29 24.99; 4.44 8.64 24.98; 2.23 5.50 24.98; 6.66 0.00 24.98; 6.67 2.36 24.98; 5.56 5.50 23.07; 5.56 3.14 23.06; 1.11 8.64 23.06; 1.11 6.29 23.06; 3.33 0.00 23.06; 3.34 2.36 23.06; 4.45 6.29 21.14; 4.45 8.64 21.14; 6.67 0.00 21.14; 2.22 3.14 21.14; 2.23 5.50 21.14; 6.67 2.36 21.14; 3.34 2.36 19.22; 5.56 3.14 19.22; 3.33 0.00 19.22; 1.11 6.29 19.22; 5.56 5.50 19.22; 1.11 8.64 19.22; 2.22 3.14 17.30; 4.45 6.29 17.30; 4.45 8.64 17.30; 2.22 5.50 17.30; 6.67 0.00 17.30; 6.67 2.36 17.30; 5.56 5.50 15.38; 5.56 3.14 15.38; 1.11 8.64 15.38; 1.11 6.29 15.38; 3.33 0.00 15.38; 3.34 2.36 15.38; 4.45 6.29 13.46; 4.45 8.64 13.46; 6.67 0.00 13.46; 2.22 3.14 13.46; 2.22 5.50 13.46; 6.67 2.36 13.46; 3.34 2.36 11.54; 5.56 3.14 11.54; 3.33 0.00 11.54; 1.11 6.29 11.54; 5.56 5.50 11.54; 1.11 8.64 11.54; 2.22 3.14 9.62; 4.44 6.29 9.62; 4.45 8.64 9.62; 2.22 5.50 9.62; 6.67 0.00 9.62; 0.00 2.36 9.62; 5.56 5.50 7.71; 5.56 3.14 7.71; 1.11 8.64 7.71; 1.11 6.29 7.71; 3.33 0.00 7.71; 3.33 2.36 7.71; 4.86 6.00 6.50; 6.26 2.65 6.50; 0.41 9.14 6.50; 1.81 5.79 6.50; 4.03 8.93 6.50; 2.63 2.85 6.50; 4.35 1.00 41.01; 6.34 7.51 52.76; 4.88 2.66 45.84; 1.36 0.24 51.53; 0.49 6.64 47.68; 4.04 4.35 43.64; 2.57 8.43 49.01; 0.63 8.42 45.37; 4.86 5.56 39.62; 6.28 1.02 43.57; 1.96 2.46 42.22; 2.32 1.23 46.89; 6.67 4.77 41.88; 2.07 6.67 43.37; 3.75 4.28 51.09; 1.52 4.98 52.94; 4.97 6.78 49.97; 0.39 3.60 47.73; 3.08 7.78 40.84; 1.07 3.12 50.65; 4.52 2.78 38.65; 1.81 8.01 38.25; 2.61 0.57 52.24; 4.91 3.52 51.55; 1.50 4.41 54.29; 5.47 7.53 53.94; 3.15 8.75 37.67; 1.10 1.38 43.06; 1.57 2.62 47.25; 5.24 1.20 42.35; 6.22 6.65 48.98; 3.18 2.42 37.79; 2.88 1.66 41.16; 1.93 7.27 48.08; 3.04 5.03 52.37; 1.70 7.38 44.76; 4.19 4.10 39.50; 6.23 5.49 40.49; 6.52 7.59 46.52; 0.93 3.49 41.51; 5.48 7.08 51.47; 5.00 1.63 39.67; 5.65 3.01 47.21; 1.65 8.62 50.33; 3.40 5.81 43.57; 0.48 8.81 37.83; 3.68 1.62 46.11; 6.30 8.94 44.19; 5.89 2.02 44.76; 5.35 4.28 42.68; 2.66 0.41 48.24; 0.65 4.05 51.91; 0.30 8.99 52.54; 2.67 3.26 50.43; 1.39 0.29 45.97; 1.86 8.11 39.85; 2.95 3.25 43.20; 5.78 3.10 37.68; 0.65 5.10 47.18; 4.26 8.86 40.74; 3.74 6.38 40.44; 0.29 3.63 49.34; 2.43 7.82 42.30; 0.89 6.47 52.98; 4.38 4.05 45.19; 1.72 6.45 37.79; 0.69 1.59 50.93; 4.05 8.00 49.45; 5.17 6.12 38.13; 4.14 5.39 49.98; 0.84 5.78 42.82"}, "run_times": ["r²SCAN+rVV10 relaxation of the stack in the DFT code (173 atoms): 194 s on 32 vCPUs (AMD EPYC).", "r²SCAN+rVV10 gating of the stack with frozen ions in the DFT code (173 atoms): 644 s on 16 vCPUs (AMD EPYC).", "r²SCAN+rVV10 gating of the stack with relaxed ions in the DFT code (173 atoms): 1,861 s on 32 vCPUs (AMD EPYC)."]}